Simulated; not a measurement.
{"formula": "Fr5Rb3H8", "space_group": "R-3m", "property": "effective masses", "method": {"name": "r²SCAN+rVV10 without spin–orbit coupling or phonons, as the bare bands' conductivity masses, averaged over each edge's carriers at 300 K", "program": "The DFT code and BoltzTraP2 26.3.1", "known_error": "In our tests against HSE06 with spin–orbit coupling, r²SCAN's mean masses were 8% off for the electrons of 12 semiconductors and 13% off for the holes of nine, which were mostly too light."}, "notes": ["A carrier's mass is the harmonic mean over directions.", "The distance to the next band is the least at one k-point, among the states within 0.1 eV of the edge.", "Spin–orbit coupling on its heavy atoms can change the masses markedly.", "The remaining notes are on the crystal's structure and ground state.", "Nearly all the compounds of Fr from which the hull is built are copies of like elements' compounds, so a missing competing phase is likelier than usual.", "The gap in r²SCAN+rVV10 is typically 20 to 30% too narrow, by our tests."], "values": {"electron_mass_mₑ": 0.43, "electron_masses_by_direction_mₑ": {"in the ab plane": 0.44, "along c": 0.42}, "electron_density_of_states_mass_mₑ": 0.43, "effective_density_of_conduction_states_at_300_K_per_cm3": 7.2e+18, "conduction_bottom_at": "Γ", "distance_to_the_next_conduction_band_eV": 0.1, "hole_mass_mₑ": 0.79, "hole_masses_by_direction_mₑ": {"in the ab plane": 0.81, "along c": 0.75}, "hole_density_of_states_mass_mₑ": 1.5, "effective_density_of_valence_states_at_300_K_per_cm3": 4.6e+19, "valence_top_at": "Γ", "distance_to_the_next_valence_band_eV": 0.0}, "structure": {"cell": {"a": 8.808, "c": 21.712}, "sites": [["Fr", "3a", 0, 0, 0], ["Fr", "3b", 0, 0, 0.5], ["Fr", "9d", 0.5, 0, 0.5], ["Rb", "9e", 0.5, 0, 0], ["H", "6c", 0, 0, 0.2569], ["H", "18h", 0.1618, 0.8382, 0.5881]], "relaxed_in": "r²SCAN+rVV10", "starting_structure": "a guess, made by putting other elements into another crystal's structure, with its cell estimated from like compounds, by learned potentials and a fit to DFT's volumes"}, "ground_state": {"method": "r²SCAN+rVV10", "program": "dft", "energy_above_hull_meV_per_atom": 10, "magnetic_order": "none"}, "notes_on_the_results": {"notes": ["Three bands meet at the valence top, to within 5 meV."]}, "run_times": {"this_property": ["r²SCAN+rVV10 single point with band energies, 5 runs (16 atoms, 3×3×3 k-mesh): from 14 s (bands at 19 k-points) to 83 s (bands at 320 k-points) on 16 vCPUs, summing to 4.0 min.", "r²SCAN+rVV10 single point with band energies (16 atoms, 3×3×3 k-mesh, bands at 12 k-points): 16 s on 4 vCPUs (AMD EPYC).", "BoltzTraP2, band interpolation and Boltzmann transport (16 atoms, 8 bands, 211 irreducible k-points): 11 s on 4 vCPUs (AMD EPYC).", "Together these used 67 vCPU-minutes."]}}